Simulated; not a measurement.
{"material": "Pm-3m Ti₃AlN(110) on Pnma CaSnO₃(001)", "family": "metals on semiconductors and insulators", "design": {"substrate": "CaSnO3", "film": "Ti3AlN", "fit": 1}, "method": "One abrupt interface between two stoichiometric slabs in vacuum, at 0 K, with the film strained to the substrate. Indices are on the axes of each space group's standard setting. Each crystal was relaxed beforehand in r²SCAN+rVV10 in VASP. The learned potential PET-MAD ranked its faces and endings, and with D3 chose the arrangement, and but for magnetic metals and some other magnets set the film's thinning and inner displacements and each slab's far face, which DFT holds as they are. r²SCAN+rVV10 in our DFT code (PAW, 480 eV, dipole correction) relaxed up to 6 Å on each side of the interface, and the same atoms of each slab alone, for up to three pairs of endings. The values are those of the pair with the highest work of separation less the cost of its two cuts, which is the potential's less what the bare slabs gain in DFT. Band edges are those of the unstrained bulk crystals in HSE06, plus any spin–orbit shift from r²SCAN in VASP, lined up by the atoms' potentials in each slab's middle, and followed to the interface along any field there.", "check_against_measurements": {"summary": "The barriers were compared with published measurements on 249 pairs, whatever face was measured and with a pair's two barriers related by its measured gap, and were 0.45 eV off for electrons and 0.53 for holes (root mean square), with the largest misses on wide gaps. Their differences between two substrates under one metal beat predicting none, though for electrons only narrowly without the gaps of over 5 eV, but those between two metals on one substrate didn't: they were 0.44 eV off against 0.38, though 70% of those measured at 0.2 eV or more had the right sign. The works were compared with those of 62 pairs, mostly from liquid drops on ceramics or glass and then raised by 28% (the median by which the solid metals' calculated surface energies exceed their liquids' measured surface tensions), and were 0.76 J/m² too high on average, most of all on nitrides, SiC and diamond, and their differences were worse than predicting none (1.04 against 0.54 J/m²). The dipole is unchecked. Where two metals' barriers were calculated to differ by 0.65 eV or more, the measured difference was typically a third of that, so a ranking of metals is the calculation's, and may not hold in real contacts. The 25 electron barriers that were calculated at 0.6 eV or less, with 1.5 eV or more for holes, were 0.5 eV too low on average. About a fifth of the library was added after this comparison: most of its magnets, ordered alloys and semimetals, every crystal of over 24 atoms, and those with Pr, Nd or a noble gas. Eleven electron barriers with those metals, seven of them Cr's, were then 0.77 eV off, or 0.43 without Cr on BN, which was 2.2 eV too low. Three more were stopped unfinished.", "properties": {"electron barrier": {"bar": "missed, with an error in a change of substrate of 0.63 eV, against a bar of 0.40 and 1.31 for predicting no change", "least_change_taken_as_resolved": "0.65 eV"}, "hole barrier": {"bar": "missed, with an error in a change of substrate of 0.80 eV, against a bar of 0.40 and 1.71 for predicting no change", "least_change_taken_as_resolved": "0.8 eV"}}, "failed": {"a barrier's change between two metals on one substrate": "an error of 0.44 eV, against a bar of 0.40 and 0.38 for predicting no change", "work of separation": "an error in a change of 1.04 J/m², against a bar of 0.45 and 0.54 for predicting no change"}}, "known_limit": "Against measurements of liquid metals on crystals with a gap, this method's works of separation did worse than predicting no change. They are those of ideal, clean faces, and can be many times the measured ones, above all on diamond, SiC and nitrides.", "warnings": ["Nothing tests how far the two crystals would react in time, or whether this interface could be grown. Other faces, endings or oxygen contents can give very different values."], "caution": "Some of these results are doubtful; see the notes after them.", "substrate": {"formula": "CaSnO3", "space_group": "Pnma", "lattice_lengths_A": [5.683, 7.885, 5.51], "face": "(001)", "cells_in_the_ending": 1, "outer_planes_before_relaxing": "O₂, O at 0.5 Å, Ca₂Sn₂ at 1.1 Å, O at 1.7 Å", "on_the_relaxed_bare_face": "each element's outermost atom lies at a depth of 0.0 Å for O, 0.5 Å for Ca and 0.9 Å for Sn", "hse06_gap_eV": 4.21, "r2scan_rvv10_gap_without_spin_orbit_coupling_eV": 3.25, "spin_orbit_coupling_included": true, "bare_ionisation_energy_eV": 7.59, "bare_electron_affinity_eV": 3.38}, "film": {"formula": "Ti3AlN", "space_group": "Pm-3m", "lattice_lengths_A": [4.11, 4.11, 4.11], "face": "(110)", "cells_in_the_ending": 1, "outer_planes_before_relaxing": "Ti₂, TiAlN at 1.5 Å, Ti₂ at 2.9 Å", "on_the_relaxed_bare_face": "each element's outermost atom lies at a depth of 0.0 Å for Ti, 1.0 Å for Al and 1.4 Å for N", "note": "The lattice lengths are the unstrained crystal's, and the bare levels the strained film's.", "bare_work_function_eV": 4.14}, "fit": "2 cells of Ti₃AlN(110) on 1 of CaSnO₃(001), with [1-10] along [100], in 44.8 Å² and 110 atoms; the film is strained by −2.2% and −4.1% in the plane and +3.4% along its normal", "values": {"electron_barrier_eV": 0.1, "hole_barrier_eV": 4.1, "work_of_separation_J_per_m2": 4.55, "shortest_distance_across_A": 1.88, "interface_dipole_eV": 0.66}, "standard_errors": {"electron_barrier_eV": 0.2, "hole_barrier_eV": 0.2, "interface_dipole_eV": 0.2}, "definitions": {"electron_barrier_eV": "The substrate's conduction edge less the Fermi level.", "hole_barrier_eV": "The Fermi level less the substrate's valence edge.", "work_of_separation_J_per_m2": "The energy to part the interface into two relaxed slabs, with the film still strained.", "shortest_distance_across_A": "The shortest distance between an atom of the substrate and one of the film.", "interface_dipole_eV": "How far joining raises the film's levels against the substrate's, from where a common vacuum level puts them.", "standard_errors": "Rough allowances for tied endings, a field in a slab, charge in r²SCAN's bands or a semimetal's gap on the k-mesh. They aren't statistical, and leave out the method's own error."}, "search": ["the learned potential PET-MAD, with D3's dispersion, relaxed 32 placings of 3 pairs of endings, and has a work of separation of 4.72 J/m² for this one", "CaSnO₃ ends, before relaxing and in one cell of its face, in O₂, O at 0.5 Å, Ca₂Sn₂ at 1.1 Å, O at 1.7 Å", "Ti₃AlN ends, before relaxing and in one cell of its face, in Ti₂, TiAlN at 1.5 Å, Ti₂ at 2.9 Å"], "other_endings": ["in the same DFT with Ti₃AlN ending in Ti, TiAlN at 1.5 Å, Ti₂ at 2.9 Å (the cut goes through a plane of Ti₂, and leaves it partly filled, with Ti), which ranks 1.06 J/m² behind: electron barrier 0.27 eV, hole barrier 3.94 eV, dipole −0.58 eV and work of separation 3.62 J/m², with a bare work function of 3.07 eV for Ti₃AlN and Ti–O nearest across (its joined cell's furthest atom, of O, moved 2.44 Å; less sure, for a field in a slab, a rearranged joined cell and the start of a reaction or of mixing)"], "bonding": "shortest distance across 1.88 Å (Ti–O, the film's atom first); contacts within 1.17 times their covalent radii and 0.7 Å of both atoms' shortest: Ti–O 15.6 per nm² at 1.88–2.05 Å", "structure": {"cell_A": [[5.683, 0.0, 0.0], [0.0, 7.885, 0.0], [0.0, 0.0, 44.8]], "symbols": "O O O Ca Sn Sn Ca O O O O O O Ca Sn Sn Ca O O O O O O Ca Sn Sn Ca O O O O O O Ca Sn Sn Ca O O O O O O Ca Sn Sn Ca O O O O O O Ca Sn Sn Ca O O O O O O Ca Sn Sn Ca O O O Ti Al N Ti Ti Ti Al N Ti Ti Ti Al N Ti Ti Ti Al N Ti Ti Ti Al N Ti Ti Ti Al N Ti Ti Ti Al N Ti Ti Ti Al N Ti Ti", "substrate_atoms": 70, "positions_from_the_learned_potential_A": [[1.86, 3.87, 7.03], [1.86, 0.08, 7.03], [5.35, 5.91, 7.24], [2.93, 1.97, 7.78], [0.15, 7.81, 7.97], [0.15, 4.02, 7.97], [2.97, 5.92, 7.51], [5.31, 1.97, 8.04], [4.0, 4.3, 8.96], [4.0, 7.53, 8.96], [1.01, 4.28, 9.77], [1.01, 7.54, 9.77], [2.57, 1.97, 10.05], [5.34, 5.91, 10.66], [2.83, 7.88, 10.64], [2.83, 3.94, 10.64], [0.27, 1.97, 10.74], [3.05, 5.91, 11.22], [4.5, 3.5, 11.77], [4.5, 0.44, 11.77], [1.7, 3.52, 12.34], [1.7, 0.43, 12.34], [0.22, 5.91, 12.85], [3.15, 1.97, 13.35], [0.0, 0.0, 13.42], [0.0, 3.94, 13.42], [2.54, 5.91, 13.5], [5.47, 1.97, 13.99], [3.98, 4.37, 14.51], [3.98, 7.46, 14.51], [1.14, 4.37, 15.09], [1.14, 7.46, 15.09], [2.62, 1.97, 15.61], [5.38, 5.91, 16.1], [2.84, 0.0, 16.18], [2.84, 3.94, 16.18], [0.31, 1.97, 16.26], [3.06, 5.91, 16.75], [4.54, 3.52, 17.26], [4.54, 0.43, 17.26], [1.7, 3.52, 17.85], [1.7, 0.43, 17.85], [0.22, 5.91, 18.36], [3.15, 1.97, 18.86], [0.0, 0.0, 18.93], [0.0, 3.94, 18.93], [2.54, 5.91, 19.01], [5.47, 1.97, 19.5], [3.98, 4.37, 20.02], [3.98, 7.46, 20.02], [1.12, 4.35, 20.63], [1.12, 7.48, 20.63], [2.63, 1.97, 21.12], [5.37, 5.91, 21.47], [2.82, 0.02, 21.68], [2.82, 3.92, 21.68], [0.24, 1.97, 21.76], [3.1, 5.91, 22.22], [4.41, 3.48, 22.97], [4.42, 0.47, 22.97], [1.59, 3.42, 23.31], [1.59, 0.52, 23.31], [0.43, 5.92, 23.68], [2.98, 1.97, 24.5], [0.05, 7.77, 24.46], [0.05, 4.06, 24.46], [2.73, 5.92, 24.4], [4.35, 1.97, 26.67], [2.67, 4.1, 25.79], [2.67, 7.74, 25.79], [2.69, 1.97, 37.77], [5.53, 1.97, 37.38], [2.69, 3.94, 37.49], [1.24, 3.94, 36.12], [4.13, 3.94, 36.12], [5.53, 1.97, 34.51], [2.69, 1.97, 34.56], [5.53, 3.94, 34.58], [4.12, 3.94, 33.07], [1.27, 3.94, 33.08], [2.64, 1.97, 31.67], [5.48, 1.97, 31.61], [2.69, 3.94, 31.57], [1.17, 3.84, 30.15], [4.02, 3.8, 29.98], [5.54, 1.97, 28.27], [2.58, 1.97, 28.59], [5.55, 3.95, 28.55], [4.28, 3.93, 26.95], [1.46, 4.18, 27.24], [2.69, 5.92, 37.77], [5.53, 5.91, 37.38], [2.69, 0.0, 37.49], [1.24, 7.88, 36.12], [4.13, 7.88, 36.12], [5.53, 5.91, 34.51], [2.69, 5.91, 34.56], [5.53, 0.0, 34.58], [4.12, 7.88, 33.07], [1.27, 0.0, 33.08], [2.67, 5.91, 31.57], [5.51, 5.91, 31.58], [2.69, 0.0, 31.57], [1.17, 0.11, 30.15], [4.02, 0.14, 29.99], [5.51, 5.92, 28.76], [2.71, 5.91, 28.8], [5.54, 7.88, 28.55], [4.28, 0.02, 26.95], [1.46, 7.65, 27.24]], "relaxed_positions_A": [[1.86, 3.87, 7.03], [1.86, 0.08, 7.03], [5.35, 5.91, 7.24], [2.93, 1.97, 7.78], [0.15, 7.81, 7.97], [0.15, 4.02, 7.97], [2.97, 5.92, 7.51], [5.31, 1.97, 8.04], [4.0, 4.3, 8.96], [4.0, 7.53, 8.96], [1.01, 4.28, 9.77], [1.01, 7.54, 9.77], [2.57, 1.97, 10.05], [5.34, 5.91, 10.66], [2.83, 7.88, 10.64], [2.83, 3.94, 10.64], [0.27, 1.97, 10.74], [3.05, 5.91, 11.22], [4.5, 3.5, 11.77], [4.5, 0.44, 11.77], [1.7, 3.52, 12.34], [1.7, 0.43, 12.34], [0.22, 5.91, 12.85], [3.15, 1.97, 13.35], [0.0, 0.0, 13.42], [0.0, 3.94, 13.42], [2.54, 5.91, 13.5], [5.47, 1.97, 13.99], [3.98, 4.37, 14.51], [3.98, 7.46, 14.51], [1.14, 4.37, 15.09], [1.14, 7.46, 15.09], [2.62, 1.97, 15.61], [5.38, 5.91, 16.1], [2.84, 0.0, 16.18], [2.84, 3.94, 16.18], [0.31, 1.97, 16.26], [3.06, 5.91, 16.75], [4.54, 3.52, 17.26], [4.54, 0.43, 17.26], [1.7, 3.52, 17.85], [1.7, 0.43, 17.85], [0.22, 5.91, 18.36], [3.15, 1.97, 18.86], [0.0, 0.0, 18.93], [0.0, 3.94, 18.93], [2.54, 5.91, 19.01], [5.47, 1.97, 19.5], [3.98, 4.37, 20.02], [3.98, 7.46, 20.02], [1.13, 4.38, 20.6], [1.13, 7.45, 20.6], [2.61, 1.97, 21.07], [5.37, 5.91, 21.54], [2.82, 0.02, 21.68], [2.82, 3.92, 21.68], [0.24, 1.97, 21.79], [3.09, 5.91, 22.21], [4.43, 3.5, 22.92], [4.43, 0.44, 22.92], [1.59, 3.41, 23.27], [1.59, 0.53, 23.27], [0.45, 5.91, 23.75], [2.97, 1.97, 24.52], [0.05, 7.8, 24.48], [0.05, 4.03, 24.48], [2.74, 5.92, 24.42], [4.37, 1.97, 26.72], [2.67, 4.07, 25.75], [2.67, 7.76, 25.75], [2.66, 1.97, 37.81], [5.5, 1.97, 37.42], [2.67, 3.94, 37.53], [1.22, 3.94, 36.16], [4.11, 3.94, 36.16], [5.51, 1.97, 34.54], [2.67, 1.97, 34.6], [5.51, 3.94, 34.62], [4.09, 3.94, 33.11], [1.25, 3.94, 33.11], [2.61, 1.97, 31.67], [5.45, 1.97, 31.61], [2.66, 3.95, 31.59], [1.12, 3.87, 30.19], [3.99, 3.83, 30.01], [5.53, 1.97, 28.38], [2.61, 1.97, 28.69], [5.56, 3.94, 28.54], [4.29, 3.93, 26.99], [1.54, 4.07, 27.26], [2.66, 5.92, 37.81], [5.5, 5.91, 37.42], [2.67, 0.0, 37.53], [1.22, 7.88, 36.16], [4.11, 7.88, 36.16], [5.51, 5.92, 34.54], [2.67, 5.92, 34.6], [5.51, 0.0, 34.62], [4.09, 7.89, 33.11], [1.25, 0.0, 33.11], [2.63, 5.92, 31.58], [5.47, 5.92, 31.59], [2.66, -0.0, 31.59], [1.12, 0.08, 30.19], [3.99, 0.11, 30.01], [5.53, 5.92, 28.69], [2.74, 5.92, 28.73], [5.56, 7.89, 28.54], [4.29, 0.02, 26.99], [1.54, 7.76, 27.26]], "largest_force_eV_per_A": 0.033}, "notes_on_the_results": {"warnings": ["The Fermi level has reached r²SCAN's own conduction band, whose carriers hold it back, so the barriers are less sure. The edges are read just behind the relaxed atoms.", "The joined cell has rearranged, moving an atom of O in CaSnO₃ by 2.0 Å, and another search could end elsewhere.", "The crystals have begun to react or mix, and the values include that. These atoms have lost at least half of their shortest bonds to their own crystal, and are bonded to the other: 1 O of CaSnO₃ (from Sn to Ti)."]}, "run_times": ["structure search with the learned potential PET-MAD and D3 (110 atoms): 369 s on 16 vCPUs (AMD EPYC).", "r²SCAN+rVV10 potentials and edges of a bulk crystal in our DFT code (20 atoms): 6 s on 16 vCPUs (AMD EPYC).", "HSE06 band edges of a bulk crystal in our DFT code (20 atoms): 8 s on 60 vCPUs (AMD EPYC).", "r²SCAN+rVV10 relaxation of a slab in our DFT code, 5 runs (40 to 110 atoms): 68 to 347 s each on 16 vCPUs (AMD EPYC, Intel Xeon).", "r²SCAN+rVV10 single point of a slab in our DFT code, 5 runs (40 to 110 atoms): 29 to 214 s each on 16 vCPUs (AMD EPYC)."]}